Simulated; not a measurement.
{"material": "amorphous Al₂₉Si₂₈Y₂₆Ta₁₇ oxide", "family": "silicate, aluminate and oxynitride glasses", "design": {"Al": 29, "Mg": 0, "Sr": 0, "La": 0, "Y": 26, "Sc": 0, "Ta": 17, "Ti": 0, "nitrogen": 0}, "nominal_atomic_percent": {"Al": 10.32, "Si": 9.96, "Y": 9.25, "Ta": 6.05, "O": 64.41}, "method": "One small cell of this glass, which a learned potential quenched from the melt. r²SCAN in the DFT code relaxed the atoms without spin, in a cell whose volume the potential had set, and HSE06 was run on the result. A gap lies between a cell's highest filled and lowest empty levels at Γ, so tail and defect states count. The formation energy is from the elements' crystals and O₂ and N₂ molecules, with no correction. The quench is many orders of magnitude faster than any real melt's, and the glass has no hydrogen or pores, so a deposited film may be denser or lighter. This composition may crystallise or unmix when it is really melted.", "check_against_measurements": "None of these values has been checked against measurements.", "atoms_in_the_cell": {"Al": 8, "O": 51, "Si": 8, "Ta": 5, "Y": 7}, "shows_crystalline_order": false, "formation_energy_ev_per_atom": -3.214, "r2scan_gap_ev": 4.409, "hse06_gap_ev": 5.595, "relaxation": {"converged": true, "steps": 9, "energy_change_ev": -0.22, "largest_force_left_ev_per_angstrom": 0.025}, "structure_from_the_learned_potential": {"cubic_cell_side_angstrom": 10.182, "positions_angstrom": {"Al": [[5.591, 4.143, 9.936], [8.142, 5.761, 8.587], [7.457, 9.331, 1.52], [5.555, 6.569, 8.017], [0.113, 1.74, 8.202], [3.222, 6.798, 5.981], [7.021, 6.66, 2.828], [1.443, 4.348, 2.974]], "O": [[1.107, 0.86, 1.416], [7.584, 0.224, 5.2], [2.852, 7.785, 4.533], [10.144, 6.867, 3.733], [5.859, 0.63, 9.347], [6.432, 2.447, 7.293], [3.821, 0.88, 1.809], [9.109, 2.26, 2.08], [1.697, 8.202, 2.046], [0.614, 4.219, 4.588], [0.958, 9.054, 5.745], [1.219, 3.031, 7.701], [7.342, 7.098, 4.46], [5.915, 8.342, 8.324], [3.967, 6.468, 8.915], [4.699, 2.981, 8.989], [1.435, 7.613, 9.382], [0.199, 6.596, 6.668], [2.248, 2.767, 2.855], [8.818, 8.91, 6.751], [4.979, 4.288, 3.532], [2.845, 5.043, 6.03], [0.222, 4.783, 1.809], [8.885, 10.031, 0.831], [9.808, 9.783, 3.846], [8.62, 4.206, 7.78], [8.933, 1.786, 6.95], [2.654, 8.016, 7.25], [6.845, 3.286, 0.744], [6.726, 0.352, 2.628], [2.744, 5.513, 2.755], [9.744, 2.059, 9.801], [6.374, 5.439, 9.117], [2.402, 0.079, 3.633], [3.308, 2.49, 5.595], [5.673, 1.928, 4.322], [3.706, 9.002, 9.617], [4.376, 0.771, 7.29], [4.522, 4.44, 1.095], [9.145, 7.357, 8.966], [7.373, 6.468, 7.119], [5.209, 6.695, 2.497], [8.782, 5.248, 0.015], [4.94, 6.635, 6.324], [0.516, 0.037, 7.852], [7.546, 3.792, 5.478], [0.904, 1.506, 5.544], [5.194, 9.485, 4.535], [5.855, 8.901, 0.834], [7.758, 5.036, 2.735], [8.015, 7.688, 1.808]], "Si": [[2.983, 7.724, 8.857], [6.326, 0.466, 4.211], [7.913, 3.083, 6.889], [5.335, 9.266, 9.532], [4.298, 5.302, 2.459], [9.748, 1.196, 0.992], [2.323, 1.215, 2.42], [5.274, 1.684, 8.237]], "Ta": [[9.608, 0.188, 5.666], [0.212, 8.111, 7.708], [8.599, 4.017, 1.431], [1.736, 3.433, 5.96], [1.028, 8.355, 3.817]], "Y": [[5.165, 3.744, 5.563], [10.062, 7.023, 0.931], [6.711, 8.312, 6.081], [5.337, 2.422, 2.195], [3.981, 8.766, 2.579], [8.862, 5.699, 5.278], [2.905, 0.229, 5.838]]}}, "structure_relaxed_by_dft": {"cubic_cell_side_angstrom": 10.182, "positions_angstrom": {"Al": [[5.58, 4.143, 9.92], [8.133, 5.765, 8.562], [7.49, 9.345, 1.492], [5.506, 6.603, 8.034], [0.153, 1.772, 8.175], [3.213, 6.806, 5.981], [7.035, 6.661, 2.833], [1.446, 4.349, 2.941]], "O": [[1.111, 0.826, 1.496], [7.58, 0.242, 5.197], [2.801, 7.762, 4.538], [10.117, 6.878, 3.749], [5.889, 0.618, 9.377], [6.409, 2.452, 7.345], [3.793, 0.824, 1.869], [9.134, 2.284, 2.036], [1.675, 8.205, 2.046], [0.618, 4.258, 4.558], [0.864, 9.018, 5.735], [1.169, 3.112, 7.619], [7.363, 7.075, 4.47], [5.945, 8.331, 8.372], [3.929, 6.506, 8.926], [4.665, 2.919, 9.07], [1.42, 7.68, 9.389], [0.241, 6.591, 6.654], [2.26, 2.764, 2.868], [8.842, 8.995, 6.848], [4.991, 4.242, 3.519], [2.883, 5.04, 6.018], [0.235, 4.81, 1.761], [8.926, 10.024, 0.798], [9.748, 9.748, 3.836], [8.612, 4.205, 7.784], [8.916, 1.768, 6.999], [2.604, 8.037, 7.263], [6.87, 3.321, 0.717], [6.829, 0.43, 2.573], [2.764, 5.506, 2.76], [9.846, 2.04, 9.8], [6.339, 5.403, 9.02], [2.38, 0.069, 3.738], [3.277, 2.443, 5.628], [5.638, 1.857, 4.269], [3.716, 9.044, 9.597], [4.377, 0.743, 7.318], [4.53, 4.447, 1.094], [9.182, 7.33, 8.931], [7.435, 6.482, 7.073], [5.218, 6.672, 2.521], [8.697, 5.288, 0.037], [4.929, 6.745, 6.352], [0.749, 0.152, 7.735], [7.515, 3.744, 5.51], [0.808, 1.565, 5.452], [5.342, 9.369, 4.386], [5.852, 8.904, 0.87], [7.783, 5.026, 2.774], [8.023, 7.691, 1.803]], "Si": [[2.964, 7.775, 8.874], [6.375, 0.431, 4.135], [7.896, 3.056, 6.928], [5.349, 9.265, 9.559], [4.317, 5.283, 2.469], [9.794, 1.189, 0.991], [2.315, 1.19, 2.512], [5.264, 1.655, 8.275]], "Ta": [[9.597, 0.221, 5.638], [0.248, 8.1, 7.662], [8.6, 4.031, 1.428], [1.747, 3.468, 5.908], [0.986, 8.351, 3.795]], "Y": [[5.17, 3.626, 5.525], [10.068, 7.009, 0.866], [6.737, 8.328, 6.094], [5.316, 2.387, 2.138], [3.951, 8.755, 2.652], [8.822, 5.662, 5.3], [2.663, 0.245, 6.072]]}}, "run_times": ["a learned potential's quench at 7 K/ps in LAMMPS, 4 melts to a run, 4 runs (399 atoms): 3,452 to 3,499 s each on 4 vCPUs (AMD EPYC).", "a learned potential's quench of 6 small cells in LAMMPS (79 atoms): 179 s on 4 vCPUs (AMD EPYC).", "r²SCAN relaxation, 6 runs (78 to 81 atoms): 32 to 121 s each on 16 vCPUs (AMD EPYC, Intel Xeon).", "r²SCAN single point, 6 runs (78 to 81 atoms): 6 to 10 s each on 16 vCPUs (AMD EPYC).", "HSE06 single point, 6 runs (78 to 81 atoms): 15 to 25 s each on 16 vCPUs (AMD EPYC, Intel Xeon)."]}